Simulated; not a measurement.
{"formula": "Cs3SiTe3", "space_group": "C2/m", "property": "orbital make-up of the electronic states", "method": {"name": "r²SCAN+rVV10, with Löwdin's projections of the states", "program": "our DFT code", "known_error": "In our tests on 61 crystals, our DFT code and VASP agreed within 0.05 eV on a centre and 1 point on a share nine times in ten, but another choice of orbitals often changes a share by 10 to 60% of itself, and typically moves a centre by 0.1 eV, or by 0.3 for an early metal's d and 0.7 for a metal's p."}, "notes": ["Our DFT code projects the states on free atoms' orbitals, made orthogonal by Löwdin's method, and our own script averages over energy, so counts and shares are approximate.", "A shell's centre is the mean energy of the middle 80% of its filled states, over all its element's atoms, and its marks are the means around their 10% and 90% points. Its count includes its share of the bonds, so a formally empty shell has one too.", "Energies are from the valence-band top, and states are counted down to −17 eV. A shell may have gaps between its marks, so its centre is a mean and needn't be a level. Weight in a distant band can pull a mark far out, and the centre too.", "The shares of the highest filled and the lowest empty state are means over any states that are degenerate with them. Those within 0.3 eV can differ, since a flatter band nearby can outweigh that state.", "The empty d shell of Cs isn't projected on, so the other atoms' shares take in part of that weight.", "These states are calculated without spin–orbit coupling, which would split Cs 5p and Te 5p.", "The remaining notes are on the crystal's structure and ground state.", "Only estimates put some other structures of this formula higher, so one may still be lower. They rest partly on a stored DFT result in VASP's r²SCAN+rVV10, shifted by a fit to the scale of our DFT code's r²SCAN+rVV10, and partly on a structure that a learned potential relaxed, and DFT didn't.", "The gap in r²SCAN+rVV10 is typically 20 to 30% too narrow, by our tests."], "caution": "Some of these results are doubtful; see the notes after them.", "structure": {"cell": {"a": 10.192, "b": 14.688, "c": 9.303, "beta": 115.67}, "sites": [["Cs", "4e", 0.25, 0.25, 0], ["Cs", "4h", 0, 0.1664, 0.5], ["Cs", "4i", 0.2779, 0, 0.3234], ["Si", "4i", 0.3988, 0, 0.867], ["Te", "4i", 0.1531, 0, 0.8754], ["Te", "8j", 0.089, 0.3601, 0.2854]], "relaxed_in": "r²SCAN+rVV10", "starting_structure": "a guess, made by putting other elements into another crystal's structure, and relaxing or resizing it with learned potentials"}, "values": {"filled_shells": {"Cs 5p": {"electrons_per_atom": 6.0, "centre_eV": -8.49, "lower_mark_eV": -8.8, "upper_mark_eV": -8.2}, "Si 3p": {"electrons_per_atom": 2.5, "centre_eV": null, "lower_mark_eV": null, "upper_mark_eV": -1.9}, "Te 5s": {"electrons_per_atom": 1.8, "centre_eV": -9.94, "lower_mark_eV": -11.2, "upper_mark_eV": -6.5}, "Te 5p": {"electrons_per_atom": 4.9, "centre_eV": -1.16, "lower_mark_eV": -3.6, "upper_mark_eV": -0.3}}, "shares_within_0.3_eV_of_the_valence_band_top_percent": {"Te 5p": 94, "Si 3p": 1, "the rest": 5}, "shares_within_0.3_eV_of_the_conduction_band_bottom_percent": {"Te 5p": 36, "Te 5s": 6, "Si 3p": 3, "the rest": 56}, "shares_of_the_highest_filled_state_percent": {"Te 5p": 98, "the rest": 2}, "shares_of_the_lowest_empty_state_percent": {"Te 5p": 32, "Te 5s": 7, "Si 3p": 2, "the rest": 59}}, "ground_state": {"method": "r²SCAN+rVV10", "program": "our DFT code", "energy_above_hull_meV_per_atom": 0, "magnetic_order": "none"}, "notes_on_the_results": {"notes": ["Part of Si 3p lies far down, among the s bands, which pull its lower mark down to −10.2 eV, and can pull its centre too, which comes out at −4.08 eV, so neither is given as a value.", "The highest energy at which Cs 5p holds most of the states is −8.10 eV, and the next band begins 0.90 eV above that.", "The rest of the states lies in shells that aren't named, such as most elements' outer s, or in no orbital, as between the atoms. At the conduction-band bottom it is so large that the named shells are a poor description. Most metals' empty p shells aren't projected on, so their neighbours' counts and shares take in part of that weight."]}, "run_times": {"this_property": ["Our DFT code, r²SCAN+rVV10 single point with density of states (14 atoms, 48 k-points, 7×7×7 k-mesh for the density of states): 32 s on 16 vCPUs (AMD EPYC)."]}}